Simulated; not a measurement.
{"material": "P6₃/mmc MnBi(10-10) on P-4m2 AlInAs₂(100) [zincblende (110)]", "family": "metals on semiconductors and insulators", "design": {"substrate": "AlInAs2", "film": "MnBi", "fit": 1}, "method": "One abrupt interface between two stoichiometric slabs in vacuum, at 0 K, with the film strained to the substrate. Indices are on the axes of each space group's standard setting. Each crystal was relaxed beforehand in r²SCAN+rVV10 in VASP. The learned potential PET-MAD ranked its faces and endings, and with D3 chose the arrangement, and but for magnetic metals and some other magnets set the film's thinning and inner displacements and each slab's far face, which DFT holds as they are. r²SCAN+rVV10 in our DFT code (PAW, 480 eV, dipole correction) relaxed up to 6 Å on each side of the interface, and the same atoms of each slab alone, for up to three pairs of endings. The values are those of the pair with the highest work of separation less the cost of its two cuts, which is the potential's less what the bare slabs gain in DFT. Band edges are those of the unstrained bulk crystals in HSE06, plus any spin–orbit shift from r²SCAN in VASP, lined up by the atoms' potentials in each slab's middle, and followed to the interface along any field there.", "check_against_measurements": {"summary": "The barriers were compared with published measurements on 249 pairs, whatever face was measured and with a pair's two barriers related by its measured gap, and were 0.45 eV off for electrons and 0.53 for holes (root mean square), with the largest misses on wide gaps. Their differences between two substrates under one metal beat predicting none, though for electrons only narrowly without the gaps of over 5 eV, but those between two metals on one substrate didn't: they were 0.44 eV off against 0.38, though 70% of those measured at 0.2 eV or more had the right sign. The works were compared with those of 62 pairs, mostly from liquid drops on ceramics or glass and then raised by 28% (the median by which the solid metals' calculated surface energies exceed their liquids' measured surface tensions), and were 0.76 J/m² too high on average, most of all on nitrides, SiC and diamond, and their differences were worse than predicting none (1.04 against 0.54 J/m²). The dipole is unchecked. Where two metals' barriers were calculated to differ by 0.65 eV or more, the measured difference was typically a third of that, so a ranking of metals is the calculation's, and may not hold in real contacts. The 25 electron barriers that were calculated at 0.6 eV or less, with 1.5 eV or more for holes, were 0.5 eV too low on average. About a fifth of the library was added after this comparison: most of its magnets, ordered alloys and semimetals, every crystal of over 24 atoms, and those with Pr, Nd or a noble gas. Eleven electron barriers with those metals, seven of them Cr's, were then 0.77 eV off, or 0.43 without Cr on BN, which was 2.2 eV too low. Three more were stopped unfinished.", "properties": {"electron barrier": {"bar": "missed, with an error in a change of substrate of 0.63 eV, against a bar of 0.40 and 1.31 for predicting no change", "least_change_taken_as_resolved": "0.65 eV"}, "hole barrier": {"bar": "missed, with an error in a change of substrate of 0.80 eV, against a bar of 0.40 and 1.71 for predicting no change", "least_change_taken_as_resolved": "0.8 eV"}}, "failed": {"a barrier's change between two metals on one substrate": "an error of 0.44 eV, against a bar of 0.40 and 0.38 for predicting no change", "work of separation": "an error in a change of 1.04 J/m², against a bar of 0.45 and 0.54 for predicting no change"}}, "known_limit": "Against measurements of liquid metals on crystals with a gap, this method's works of separation did worse than predicting no change. They are those of ideal, clean faces, and can be many times the measured ones, above all on diamond, SiC and nitrides.", "warnings": ["r²SCAN often makes a magnetic metal's moments too large, as it may MnBi's.", "Under this face, AlInAs₂'s ordered cell has planes with unlike shares of In and Al, where a random alloy's are alike. So its bare levels and the values belong to this ordering and ending, and needn't be the alloy's.", "AlInAs₂ is a small ordered cell, which stands for a crystal whose mixed atoms are usually disordered. Its gap and band edges may differ from a random one's by a few tenths of an eV.", "Nothing tests how far the two crystals would react in time, or whether this interface could be grown. Other faces, endings or oxygen contents can give very different values."], "substrate": {"formula": "AlInAs2", "space_group": "P-4m2", "lattice_lengths_A": [4.14, 4.14, 5.898], "face": "(100)", "cells_in_the_ending": 1, "outer_planes_before_relaxing": "AlAs, InAs at 2.1 Å", "on_the_relaxed_bare_face": "each element's outermost atom lies at a depth of 0.0 Å for As, 0.8 Å for Al and 2.2 Å for In", "hse06_gap_eV": 1.4, "r2scan_rvv10_gap_without_spin_orbit_coupling_eV": 1.22, "spin_orbit_coupling_included": true, "bare_ionisation_energy_eV": 5.45, "bare_electron_affinity_eV": 4.05}, "film": {"formula": "MnBi", "space_group": "P6_3/mmc", "lattice_lengths_A": [4.28, 4.28, 5.998], "face": "(10-10)", "cells_in_the_ending": 1, "outer_planes_before_relaxing": "Bi, Mn₂ at 1.2 Å, Bi at 2.5 Å", "on_the_relaxed_bare_face": "each element's outermost atom lies at a depth of 0.0 Å for Bi and 1.3 Å for Mn", "note": "The lattice lengths are the unstrained crystal's, and the bare levels the strained film's.", "bare_work_function_eV": 4.42}, "fit": "1 cell of MnBi(10-10) on 1 of AlInAs₂(100), with [1-210] along [010], in 24.4 Å² and 40 atoms; the film is strained by −1.7% and −3.3% in the plane and +2.7% along its normal", "values": {"electron_barrier_eV": 0.51, "hole_barrier_eV": 0.89, "work_of_separation_J_per_m2": 1.2, "shortest_distance_across_A": 2.69, "interface_dipole_eV": -0.14}, "standard_errors": {}, "definitions": {"electron_barrier_eV": "The substrate's conduction edge less the Fermi level.", "hole_barrier_eV": "The Fermi level less the substrate's valence edge.", "work_of_separation_J_per_m2": "The energy to part the interface into two relaxed slabs, with the film still strained.", "shortest_distance_across_A": "The shortest distance between an atom of the substrate and one of the film.", "interface_dipole_eV": "How far joining raises the film's levels against the substrate's, from where a common vacuum level puts them."}, "search": ["the learned potential PET-MAD, with D3's dispersion, relaxed 32 placings of 2 pairs of endings, and has a work of separation of 1.77 J/m² for this one", "AlInAs₂ ends, before relaxing and in one cell of its face, in AlAs, InAs at 2.1 Å", "MnBi ends, before relaxing and in one cell of its face, in Bi, Mn₂ at 1.2 Å, Bi at 2.5 Å", "AlInAs₂'s indices are on its ordered cell's axes, and its (100) is the (110) face of its parent zincblende", "the potential has no spin, and was given Ti in place of Mn", "in the search, magnetic MnBi kept its bulk's structure throughout"], "other_endings": ["in the same DFT with AlInAs₂ ending in InAs, AlAs at 2.1 Å, which ranks 0.27 J/m² behind: electron barrier 0.58 eV, hole barrier 0.82 eV, dipole −0.09 eV and work of separation 0.93 J/m², with a bare ionisation energy of 5.33 eV for AlInAs₂ and Mn–As nearest across (its joined cell's furthest atom, of In, moved 0.40 Å)"], "bonding": "shortest distance across 2.69 Å (Mn–As, the film's atom first); contacts within 1.17 times their covalent radii and 0.7 Å of both atoms' shortest: Mn–As 4.1 per nm² at 2.69 Å, Bi–Al 4.1 per nm² at 2.73 Å", "magnetism": ["bulk MnBi is ferromagnetic, with 4.0 µB on Mn and 3.9 µB for each formula unit, which came lowest from 6 collinear starts in VASP's r²SCAN before it was relaxed, by 113 meV for each magnetic atom; longer and non-collinear orders weren't tried, and the real crystal's may differ", "in our DFT code's spheres, which differ from VASP's, its magnetic atoms nearest the interface have 4.0 µB on Mn, against 4.1 µB on Mn at the bare face; inside the slab they have 4.0 µB on Mn", "with spins started as in the bulk, the joined cell has 31.0 µB, and its parts 31.0"], "moments_of_the_structures_atoms_bohr_magnetons": [0.0, 0.0, 0.0, 0.0, 0.0, 0.0, 0.0, 0.0, 0.0, 0.0, 0.0, 0.0, 0.0, 0.0, 0.0, 0.0, 0.0, 0.0, 0.0, 0.01, 0.02, 0.01, 0.01, -0.01, -0.21, 4.13, 4.13, -0.16, -0.16, 3.99, 3.99, -0.16, -0.15, 3.98, 3.97, -0.17, -0.15, 4.03, 3.96, -0.11], "structure": {"cell_A": [[4.14, 0.0, 0.0], [0.0, 5.898, 0.0], [0.0, 0.0, 51.84]], "symbols": "In As Al As In As Al As In As Al As In As Al As In As Al As In As Al As Bi Mn Mn Bi Bi Mn Mn Bi Bi Mn Mn Bi Bi Mn Mn Bi", "substrate_atoms": 24, "positions_from_the_learned_potential_A": [[4.14, 5.46, 7.38], [2.07, 4.08, 6.73], [2.07, 2.95, 8.91], [0.0, 1.6, 8.97], [0.0, 5.88, 11.07], [2.07, 4.27, 11.03], [2.07, 2.95, 13.11], [0.0, 1.6, 13.11], [0.0, 0.0, 15.18], [2.07, 4.3, 15.18], [2.07, 2.95, 17.25], [0.0, 1.6, 17.25], [0.0, 0.0, 19.32], [2.07, 4.3, 19.32], [2.07, 2.95, 21.39], [0.0, 1.6, 21.39], [0.0, 0.0, 23.46], [2.07, 4.3, 23.46], [2.07, 2.92, 25.47], [4.14, 1.58, 25.6], [4.13, 0.02, 27.73], [2.06, 4.29, 27.51], [2.06, 2.8, 29.43], [4.13, 1.59, 30.03], [4.13, 1.88, 45.11], [2.06, 3.36, 43.84], [2.06, 0.41, 43.84], [4.13, 4.83, 42.57], [2.06, 1.88, 41.31], [4.13, 3.36, 40.04], [4.13, 0.41, 40.04], [2.06, 4.83, 38.77], [4.13, 1.88, 37.5], [2.06, 3.36, 36.23], [2.06, 0.41, 36.23], [4.13, 4.83, 34.96], [2.06, 1.88, 33.69], [4.13, 3.36, 32.42], [4.13, 0.41, 32.42], [2.06, 4.83, 31.15]], "relaxed_positions_A": [[4.14, 5.46, 7.38], [2.07, 4.08, 6.73], [2.07, 2.95, 8.91], [0.0, 1.6, 8.97], [0.0, 5.88, 11.07], [2.07, 4.27, 11.03], [2.07, 2.95, 13.11], [0.0, 1.6, 13.11], [0.0, 0.0, 15.18], [2.07, 4.3, 15.18], [2.07, 2.95, 17.25], [0.0, 1.6, 17.25], [0.0, 0.0, 19.32], [2.07, 4.3, 19.32], [2.07, 2.95, 21.39], [0.0, 1.6, 21.39], [0.0, 0.0, 23.46], [2.07, 4.3, 23.46], [2.07, 2.92, 25.49], [4.14, 1.56, 25.59], [4.13, 0.01, 27.73], [2.06, 4.31, 27.5], [2.06, 2.86, 29.45], [4.13, 1.57, 29.92], [4.13, 1.88, 45.1], [2.06, 3.35, 43.83], [2.06, 0.4, 43.83], [4.13, 4.83, 42.56], [2.06, 1.88, 41.29], [4.13, 3.35, 40.02], [4.13, 0.4, 40.02], [2.06, 4.83, 38.75], [4.13, 1.88, 37.49], [2.06, 3.36, 36.23], [2.06, 0.39, 36.26], [4.13, 4.85, 34.93], [2.06, 1.88, 33.75], [4.13, 3.32, 32.45], [4.13, 0.44, 32.36], [2.06, 4.83, 31.33]], "largest_force_eV_per_A": 0.061}, "run_times": ["structure search with the learned potential PET-MAD and D3 (40 atoms): 134 s on 16 vCPUs (AMD EPYC).", "r²SCAN+rVV10 potentials and edges of a bulk crystal in our DFT code (4 atoms): 4 s on 16 vCPUs (AMD EPYC).", "HSE06 band edges of a bulk crystal in our DFT code (4 atoms): 7 s on 16 vCPUs (AMD EPYC).", "r²SCAN+rVV10 relaxation of a slab in our DFT code, 5 runs (16 to 40 atoms): 43 to 1,106 s each on 16 vCPUs (Intel Xeon).", "r²SCAN+rVV10 single point of a slab in our DFT code, 5 runs (16 to 40 atoms): 63 to 213 s each on 16 vCPUs (Intel Xeon)."]}